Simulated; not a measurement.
{"material": "P6₃/mmc MoS₂(0001) on P-3m1 AgBiS₂(0001)", "family": "junctions of semiconductors and insulators", "design": {"substrate": "AgBiS2", "film": "MoS2", "fit": 1}, "method": "Our DFT code. r²SCAN+rVV10 with PAW at 480 eV and a dipole correction, on two stoichiometric slabs that meet at one interface, in vacuum. A metal's slab is about 12 Å thick, and another's about 18 to 22 Å, or less in the densest crystals. The learned potential PET-MAD, with D3, thins the strained film, relaxes each slab's far face, and searches the placings of a few stored endings. It moves a magnetic metal, and some other magnets, only as a whole, and those thin as a usual metal does. For up to three pairs of endings, DFT then relaxes up to 6 Å on each side of the interface, with the rest of the film rigid, and the same atoms of each slab alone. The values are those of the pair with the highest work of separation less the cost of its two cuts, which is the potential's less what the bare slabs gain in DFT. Band edges are the unstrained bulk crystals' in HSE06, plus spin–orbit shifts from r²SCAN in VASP where an element is as heavy as Cu (in a magnet, only with Se, Br, Te or I). They are lined up by the atoms' potentials in each slab's middle, and followed to the interface along any field there. Where a metal's carriers enter r²SCAN's own bands, they are read just behind the relaxed atoms. The crystals were relaxed once beforehand in VASP's r²SCAN+rVV10, and PET-MAD ranked their faces.", "check_against_measurements": {"summary": "The valence offsets were compared with published measurements on 103 pairs, whatever face was measured, and the conduction offsets on 40, many of them derived from measured gaps. They were 0.91 and 0.93 eV off (root mean square). Half of the valence offsets were within 0.38 eV, but 19 missed by over 1 eV, and the worst by 3.9 eV. Sorted afterwards, those with a face that is said to be made neutral by a partly filled plane, or with a warning of a field, did no better than predicting no change, and those with a gap of over 6 eV were about 1.2 eV off. The work and the dipole are unchecked. About a fifth of the library was added after this comparison: most of its magnets, ordered alloys and semimetals, every crystal of over 24 atoms, and those with Pr, Nd or a noble gas.", "properties": {"valence offset": {"bar": "missed, with a mean error in a change of 0.92 eV, against a bar of 0.35 and 1.76 for predicting no change", "least_change_taken_as_resolved": "0.95 eV"}, "conduction offset": {"bar": "missed, with a mean error in a change of 0.70 eV, against a bar of 0.35 and 1.42 for predicting no change", "least_change_taken_as_resolved": "0.95 eV"}}}, "no_result": "The band edges of bulk AgBiS₂ couldn't be calculated, so no DFT was run on the interface. The electrons did not reach self-consistency.", "run_times": ["r²SCAN+rVV10 potentials and edges of a bulk crystal in our DFT code, 2 runs (6 to 12 atoms): 5 s each on 16 vCPUs (AMD EPYC, Intel Xeon).", "HSE06 band edges of a bulk crystal in our DFT code, 2 runs (6 to 12 atoms): 6 to 21 s each on 16 vCPUs (AMD EPYC, Intel Xeon).", "structure search with the learned potential PET-MAD and D3 (180 atoms): 322 s on 16 vCPUs (AMD EPYC)."]}